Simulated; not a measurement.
{"formula": "Ba3LuCrS6", "space_group": "R-3c", "property": "magnetic ground state among collinear orders", "method": {"name": "r²SCAN+rVV10", "program": "dft", "known_error": "On insulators without a U in our tests, it told rightly whether a magnet has a net moment or is an antiferromagnet in 124 of 135, missed measured ordered moments by 0.4 μB on average, and gave an order to 9 of 22 that really have none. Its competing phases and elements may have used any of our builds. Put on one zero, their energies agreed within 0.13 meV per atom in nine of ten, but about one magnetic run in fifty ended in another state."}, "notes": ["The moments are spins alone, and a site's is that within a sphere whose radius is about 0.4 of its atom's shortest bond.", "Without a U, the gap in r²SCAN+rVV10 of a compound with moments on an open d shell can be several times too narrow."], "caution": "Some of these results are doubtful; see the notes after them.", "structure": {"cell": {"a": 11.931, "c": 13.345}, "sites": [["Ba", "18e", 0.3765, 0, 0.25], ["Lu", "6a", 0, 0, 0.25], ["Cr", "6b", 0, 0, 0], ["S", "36f", 0.0245, 0.1742, 0.3871]], "relaxed_in": "r²SCAN+rVV10", "starting_structure": "a guess, made by putting other elements into another crystal's structure, and relaxing or resizing it with learned potentials"}, "values": {"magnetic_order": "antiferromagnetic", "kind_of_order_is_decided_in_this_method": true, "net_moment_μB_per_formula_unit": 0.0, "site_moments_μB": {"Cr": [2.75, -2.75]}, "list_of_orders": [{"order": "the ground state's order (spins opposed in all of the Cr–Cr pairs at 6.67 Å and all at 7.24 Å)", "energy_meV_per_magnetic_atom": -7.1}, {"order": "spins opposed in all of the Cr–Cr pairs at 6.67 Å and 1/3 at 7.24 Å", "energy_meV_per_magnetic_atom": -6.3}, {"order": "spins opposed in half of the Cr–Cr pairs at 6.67 Å and half at 7.24 Å", "energy_meV_per_magnetic_atom": -3.7}, {"order": "spins opposed in none of the Cr–Cr pairs at 6.67 Å and 2/3 at 7.24 Å", "energy_meV_per_magnetic_atom": -0.8}, {"order": "parallel spins", "energy_meV_per_magnetic_atom": 0}]}, "ground_state": {"method": "r²SCAN+rVV10", "program": "dft", "energy_above_hull_meV_per_atom": 0}, "notes_on_the_results": {"notes": ["By their coarse meshes of k-points, the list's energies can be several meV off.", "Spins are opposed in all of the Cr–Cr pairs at 6.67 Å and in all at 7.24 Å. The spins form alternating (101) layers, 4.1 Å apart. With its spins parallel, the net moment is 3.00 μB per formula unit, which counts the spin outside the spheres too.", "This is the lowest state found from six collinear starts. The list's distances and energies, per Cr, are from rougher runs with fewer k-points, on the structure relaxed from parallel spins. With the full k-points, and relaxed only where that promised a gain, this state lies 7.0 meV per Cr below parallel spins. Relaxing this order promised next to no gain, so its structure is the one to which the parallel start relaxed. The list leaves out the state without moments, which lies at +2553."]}}